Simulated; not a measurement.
{"series": "Local modes of an interstitial H paired with another defect, in rock-salt MgO", "what_changes": "the partner, with the pair's charge", "about": "These values are gathered from the members' own records, and the series may have further members that aren't given here. A pair of members is compared in the methods that have both. The methods disagree on it if two put it in opposite orders, each by more than any stated margin, and it's otherwise too close to tell if one is within that margin. Signs are counted likewise. A percentage is null where the mean size is within the margin. Agreement between methods doesn't show that they're right.", "quantities": [{"quantity": "the harmonic wavenumber of the highest local vibrational mode of the defect's light atoms and their neighbours, in cm⁻¹", "methods_and_checks": ["Plane-wave PAW DFT in VASP, by finite displacements, in cells of 64 to 224 sites. Each method relaxes the defect itself, on one fixed lattice. A mode counts as local only outside the host's phonon bands, so a defect with none may still vibrate faster than one whose mode lies in a gap between them. Another method's value is for the mode that is highest in r²SCAN, though it may not be that method's own highest. It's r²SCAN's value times their ratio, which may be from a smaller cell or fewer k-points. A small v is a vacancy. For modes of H, r²SCAN passed a check against 43 measured lines, mostly stretches, in Si, Ge, III–V and II–VI compounds and oxides. Taking the anharmonic fundamental where one is given, it was 3.3% off on average and 12% at worst, and its changes between defects in one host were 15% off, with the right sign in all 61 that were over 3%. Ten of those stretches have only a harmonic value, which was 5% too high on average. With the same anharmonic shifts, HSE06 was about 4% off (mostly too high), PBEsol 6% (mostly too low) and RPBE 3%."], "members": [{"member": "v_Mg–H_i(-1)", "note": "In r²SCAN it lies 394% above the host's phonon bands. The light atom with the largest share is H (94%), which is nearest to O at 0.98 Å.", "r²SCAN": 3470.0, "HSE06": 3552.0, "PBEsol": 3301.0, "RPBE": 3393.0}, {"member": "v_O–H_i(+1)", "note": "In r²SCAN it lies 43% above the host's phonon bands. The light atom with the largest share is H (95%), which is nearest to Mg at 2.20 Å and Mg at 2.20 Å. The H is substitutional.", "r²SCAN": 1005.0, "HSE06": 1000.0, "PBEsol": 976.0, "RPBE": 1007.0}, {"member": "H_i–H_i(0)", "note": "In r²SCAN it lies 394% above the host's phonon bands. The light atom with the largest share is H (67%), which is nearest to H at 0.79 Å and Mg at 1.89 Å. Its form may be metastable in r²SCAN. Its structure changed much as it was relaxed.", "r²SCAN": 3474.0, "HSE06": 3417.0, "PBEsol": 2744.0, "RPBE": 3526.0}, {"member": "Li_Mg–H_i(0)", "note": "In r²SCAN it lies 399% above the host's phonon bands. The light atom with the largest share is H (94%), which is nearest to O at 0.97 Å and Li at 1.74 Å.", "r²SCAN": 3504.0, "HSE06": 3604.0, "PBEsol": 3217.0, "RPBE": 3360.0}, {"member": "B_Mg–H_i(+2)", "note": "In r²SCAN it lies 405% above the host's phonon bands. The light atom with the largest share is H (94%), which is nearest to O at 0.97 Å.", "r²SCAN": 3552.0, "HSE06": 3638.0, "PBEsol": 3330.0, "RPBE": 3425.0}, {"member": "B_Mg–H_i(0)", "note": "In r²SCAN it lies 334% above the host's phonon bands. The light atom with the largest share is H (92%), which is nearest to B at 1.14 Å.", "r²SCAN": 3052.0, "HSE06": 3033.0, "PBEsol": 2916.0, "RPBE": 3005.0}, {"member": "N_O–H_i(+1)", "note": "In r²SCAN it lies 371% above the host's phonon bands. The light atom with the largest share is H (93%), which is nearest to N at 1.02 Å and Mg at 1.88 Å.", "r²SCAN": 3310.0, "HSE06": 3325.0, "PBEsol": 3183.0, "RPBE": 3259.0}, {"member": "N_O–H_i(0)", "note": "In r²SCAN it lies 393% above the host's phonon bands. The light atom with the largest share is H (93%), which is nearest to N at 1.01 Å and Mg at 1.86 Å.", "r²SCAN": 3464.0, "HSE06": 3502.0, "PBEsol": 3304.0, "RPBE": 3368.0}, {"member": "F_O–H_i(0)", "note": "In r²SCAN it lies 132% above the host's phonon bands. The light atom with the largest share is H (97%), which is nearest to Mg at 1.76 Å and Mg at 1.76 Å.", "r²SCAN": 1629.0, "HSE06": 1620.0, "PBEsol": 1600.0, "RPBE": 1653.0}, {"member": "Na_Mg–H_i(0)", "note": "In r²SCAN it lies 415% above the host's phonon bands. The light atom with the largest share is H (94%), which is nearest to O at 0.96 Å and Na at 1.79 Å.", "r²SCAN": 3616.0, "HSE06": 3710.0, "PBEsol": 3394.0, "RPBE": 3490.0}, {"member": "Al_Mg–H_i(0)", "note": "In r²SCAN it lies 164% above the host's phonon bands. The light atom with the largest share is H (97%), which is nearest to Mg at 1.72 Å and Mg at 1.76 Å.", "r²SCAN": 1854.0, "HSE06": 1835.0, "PBEsol": 1795.0, "RPBE": 1824.0}, {"member": "Sc_Mg–H_i(0)", "note": "In r²SCAN it lies 178% above the host's phonon bands. The light atom with the largest share is H (98%), which is nearest to Sc at 1.72 Å and Mg at 1.82 Å.", "r²SCAN": 1956.0, "HSE06": 1942.0, "PBEsol": 1902.0, "RPBE": 1928.0}, {"member": "Ti_Mg–H_i(+1)", "note": "In r²SCAN it lies 203% above the host's phonon bands. The light atom with the largest share is H (98%), which is nearest to Ti at 1.56 Å and Mg at 1.92 Å.", "r²SCAN": 2128.0, "HSE06": 2174.0, "PBEsol": 2060.0, "RPBE": 2079.0}, {"member": "Ti_Mg–H_i(-1)", "note": "In r²SCAN it lies 182% above the host's phonon bands. The light atom with the largest share is H (98%), which is nearest to Ti at 1.67 Å and Mg at 1.79 Å.", "r²SCAN": 1978.0, "HSE06": 1959.0, "PBEsol": 1958.0, "RPBE": 1973.0}, {"member": "Ti_Mg–H_i(0)", "note": "In r²SCAN it lies 192% above the host's phonon bands. The light atom with the largest share is H (98%), which is nearest to Ti at 1.62 Å and Mg at 1.84 Å.", "r²SCAN": 2055.0, "HSE06": 2053.0, "PBEsol": 2013.0, "RPBE": 2028.0}, {"member": "Ga_Mg–H_i(-2)", "note": "In r²SCAN it lies 151% above the host's phonon bands. The light atom with the largest share is H (98%), which is nearest to Ga at 1.69 Å and Mg at 1.78 Å.", "r²SCAN": 1762.0, "HSE06": 1736.0, "PBEsol": 1661.0, "RPBE": 1670.0}, {"member": "Ga_Mg–H_i(0)", "note": "In r²SCAN it lies 231% above the host's phonon bands. The light atom with the largest share is H (98%), which is nearest to Ga at 1.46 Å and Mg at 2.06 Å.", "r²SCAN": 2327.0, "HSE06": 2331.0, "PBEsol": 2252.0, "RPBE": 2211.0}], "agreement": {"margin": 10.0, "all methods": {"on_each_member's_sign": {"agree": 17, "disagree": 0}, "on_each_pair's_order": {"agree": 126, "disagree": 9, "too_close_to_tell": 1}}, "HSE06 against r²SCAN": {"on_each_member's_sign": {"agree": 17, "disagree": 0}, "on_each_pair's_order": {"agree": 133, "disagree": 0, "too_close_to_tell": 3}, "mean_difference": 17.4, "mean_absolute_difference_as_percent_of_the_mean_size": 1.4, "mean_absolute_difference_in_changes_between_members_as_percent_of_their_mean_size": 5.5}, "PBEsol against r²SCAN": {"on_each_member's_sign": {"agree": 17, "disagree": 0}, "on_each_pair's_order": {"agree": 129, "disagree": 4, "too_close_to_tell": 3}, "mean_difference": -149.0, "mean_absolute_difference_as_percent_of_the_mean_size": 5.7, "mean_absolute_difference_in_changes_between_members_as_percent_of_their_mean_size": 15.7}, "RPBE against r²SCAN": {"on_each_member's_sign": {"agree": 17, "disagree": 0}, "on_each_pair's_order": {"agree": 128, "disagree": 4, "too_close_to_tell": 4}, "mean_difference": -55.1, "mean_absolute_difference_as_percent_of_the_mean_size": 2.5, "mean_absolute_difference_in_changes_between_members_as_percent_of_their_mean_size": 6.8}}}]}